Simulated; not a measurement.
{"property": "nucleation of a metal on a surface: a small cluster, flat against heaped", "metal": "Au", "atoms": 3, "substrate": "hydroxylated monoclinic HfO₂(-111), with 2.3 terminal OH and 2.3 bridging OH per nm²", "series": ["Au clusters on hydroxylated monoclinic HfO₂(-111), with 2.3 terminal OH and 2.3 bridging OH per nm², by the number of atoms", "Clusters of 3 atoms on hydroxylated monoclinic HfO₂(-111), with 2.3 terminal OH and 2.3 bridging OH per nm², by the metal", "Clusters of 3 Au atoms, by the substrate"], "slab": "The slab was cut from the bulk crystal, with 3 trilayers, of which the lowest is held. Water was split on it, at places that were sought with the learned potential PET-MAD and ranked in r²SCAN+rVV10. Its back has the same ending, which is held too. Its cell has 126 atoms. A terminal OH can lean over to bridge two Hf at almost no change of energy, so an adsorbate can move it. On the like face of ZrO₂ every OH is bridging.", "method": "Plane-wave PAW DFT, with a dipole correction, a 2×2 k-mesh and 0.03 eV of Gaussian smearing, from which the energies are extrapolated to none. r²SCAN+rVV10 (cutoff 570 eV) chose the structures. PBEsol (510 eV) and rev-vdW-DF2 (510 eV) relaxed those again wherever they give a value, with no wider search. All are on r²SCAN+rVV10's lattice. In the DFT code each final energy had a search for lower electronic states with collinear spins, which doesn't try every magnetic order. There is no spin–orbit, zero-point or thermal term, and no vibrations were calculated. The free atom is in each method's lowest state, which needn't be the real atom's.", "search": "The learned potentials PET-MAD-S v1.6.0 and PET-OMat-S v1.0.0 (with D3) and a third one relaxed 370 random, grown and altered starts, and any that split or came within 4.3 Å of its periodic image was dropped. r²SCAN+rVV10 at 450 eV on a 1×1 k-mesh shifted off Γ began to relax 20 of their low structures, and went on with 10, of which 5 had the full settings. A potential also chose some of the relaxations' steps, but every structure here ends on DFT's own forces (at most 0.06 eV/Å, or 0.08 in the other relaxed methods).", "definitions": "A cluster is heaped if an atom sits on top of others, or stands over 1.2 Å above one and clearly further from the slab, so an upright one counts. Any other is called flat, and can be tilted, puckered or even three-dimensional. Either may be a saddle. One under which a bond of the slab has parted counts apart, as reacted. Reactions, alloying and defects weren't searched for. But for their difference, the energies are of the lower of flat and heaped, and a positive binding is a gain.", "known_errors": "This method missed our own marks against measurements. In r²SCAN+rVV10, dimers' binding on metals had a median error of 47% (0.09 eV; always guessing the measured median gives 34%), too strong in 6 of 14, with the right sign in 10 of 11 changes over 0.1 eV. Lone atoms' binding, nearly all on metals, had a median error of 26% (0.53 eV; always guessing the measured median gives 15%), too strong in 21 of 26, with the right sign in 48 of 62 changes over 0.1 eV. Whether the flat cluster of six is the lower gave the observed wetting in 50 of 59 pairs, and wrongly said 'wets' in 9 and 'does not wet' in 0, while guessing that metals alone are wetted gets 50. No nitride, silica or passivated face was among these. A search of twice the effort from another seed, on 25 random pairs of this sort, ended over 0.1 eV lower for 8 of 129 structures and as much higher for 1 (by at most 1.2 eV, or 11% of that one's binding against free atoms). It found 6 forms that the first hadn't, and missed 3. With a denser mesh (and a metal one layer thicker) or a wider sheet, the binding per atom of 12 clusters of four against free atoms moved by at most 0.09 eV (2%). Heaped less flat moved by at most 0.11 eV (10% of its mean size), but for one case whose new search missed the lowest heap, by 2.0 eV.", "energies_eV": {"heaped less flat, for the whole cluster (positive if flat is lower)": {"r²SCAN+rVV10": 0.71, "PBEsol": 0.41, "rev-vdW-DF2": 0.57}, "binding per atom, against lone adatoms": {"r²SCAN+rVV10": 1.07, "PBEsol": 1.17, "rev-vdW-DF2": 1.03}, "binding of the last atom, against a lone adatom": {"r²SCAN+rVV10": 0.7, "PBEsol": 0.79, "rev-vdW-DF2": 0.65}, "energy per atom over the bulk metal": {"r²SCAN+rVV10": 1.47, "PBEsol": 1.54, "rev-vdW-DF2": 1.36}, "binding per atom, against free atoms": {"r²SCAN+rVV10": 2.35, "PBEsol": 2.2, "rev-vdW-DF2": 2.01}}, "agreement_on_the_sign": {"heaped less flat, for the whole cluster (positive if flat is lower)": "all 3 methods agree", "binding per atom, against lone adatoms": "all 3 methods agree"}, "structures_in_r²SCAN+rVV10": {"surface_cell_ang": [[11.87, 0.0], [-4.94, 11.03]], "flat": {"shape": "planar", "raised_atoms": 0, "distances_between_neighbours_ang": [2.52, 2.65, 3.04], "each_atom's_nearest_in_the_slab_ang": ["O 2.18", "O 2.20", "O 2.71, Hf 2.95"], "heights_over_the_clean_slab's_highest_atom_but_H_ang": [0.91, 0.91, 1.14], "largest_move_of_a_slab_atom_but_H_ang": 0.28, "bader_charge_e": -0.11, "atoms'_Hirshfeld_moments_muB": [0.2, 0.1, 0.5], "moment_of_the_cell_muB": 1.0, "highest_filled_and_lowest_empty_level_on_the_mesh_from_the_vacuum_eV": [-5.0, -4.11], "binding_within_the_cluster_lifted_off_and_frozen_eV": 3.89, "binding_of_that_frozen_cluster_to_the_slab_eV": 3.15, "distance_to_its_periodic_image_ang": 9.3, "atoms_from_its_middle_ang": ["Au 1.38 0.15 -0.07", "Au -0.78 1.44 -0.08", "Au -0.61 -1.59 0.15"], "nearest_slab_atoms_ang": ["O 3.22 -0.70 -0.89", "O -2.26 2.86 -0.86", "H -3.22 1.06 -1.19", "O -0.95 -0.59 -2.34", "H -3.01 3.10 -0.30", "H 4.04 -0.67 -0.38", "O -0.13 3.05 -2.41", "Hf 0.13 -2.44 -2.57", "Hf 0.31 0.99 -2.84", "O 1.45 -0.86 -2.90", "H 2.37 -2.60 -1.08", "O 2.34 1.55 -2.77"]}, "heaped": {"shape": "planar", "raised_atoms": 1, "distances_between_neighbours_ang": [2.58, 2.58, 2.68], "each_atom's_nearest_in_the_slab_ang": ["O 2.17, H 2.36", "H 3.78", "O 2.20"], "heights_over_the_clean_slab's_highest_atom_but_H_ang": [0.69, 3.12, 1.1], "largest_move_of_a_slab_atom_but_H_ang": 0.19, "bader_charge_e": -0.16, "atoms'_Hirshfeld_moments_muB": [-0.1, -0.6, -0.1], "moment_of_the_cell_muB": -1.0, "highest_filled_and_lowest_empty_level_on_the_mesh_from_the_vacuum_eV": [-4.33, -3.48], "binding_within_the_cluster_lifted_off_and_frozen_eV": 3.98, "binding_of_that_frozen_cluster_to_the_slab_eV": 2.35, "distance_to_its_periodic_image_ang": 9.6, "atoms_from_its_middle_ang": ["Au -0.57 0.97 -0.95", "Au -0.31 0.16 1.49", "Au 0.88 -1.12 -0.54"], "nearest_slab_atoms_ang": ["O -1.02 1.86 -2.87", "O 2.38 -2.31 -1.62", "H -2.85 1.57 -0.93", "H 3.22 -2.32 -1.15", "Hf -0.52 -0.39 -3.44", "O -3.50 1.57 -1.65", "H 1.53 -3.85 -1.84", "O 1.66 2.88 -2.29", "O 0.60 -2.16 -3.59", "O 1.50 0.24 -3.45"]}}, "lone_adatom": {"binding_against_the_free_atom_eV": {"r²SCAN+rVV10": 1.28, "PBEsol": 1.02, "rev-vdW-DF2": 0.98}, "in_r²SCAN+rVV10": {"each_atom's_nearest_in_the_slab_ang": ["O 2.25"], "heights_over_the_clean_slab's_highest_atom_but_H_ang": [0.83], "largest_move_of_a_slab_atom_but_H_ang": 0.25, "bader_charge_e": -0.09, "atoms'_Hirshfeld_moments_muB": [0.7], "moment_of_the_cell_muB": 1.0, "highest_filled_and_lowest_empty_level_on_the_mesh_from_the_vacuum_eV": [-5.46, -4.05]}}, "free_atom's_unpaired_electrons": {"r²SCAN+rVV10": 1.0, "PBEsol": 1.0, "rev-vdW-DF2": 1.0, "HSE06+D3(BJ)": 1.0}, "bulk_metal_cohesive_energy_eV": {"r²SCAN+rVV10": 3.82, "PBEsol": 3.73, "rev-vdW-DF2": 3.37}, "clean_slab_in_r²SCAN+rVV10": {"band_edges_from_the_vacuum_on_a_2x2_mesh_through_Gamma_eV": [-7.01, -2.15]}, "other_runs": "Those of the lone adatom, the clean slab and the other references are in this pair's record of two atoms, and each smaller cluster's in its own.", "run_times": ["relaxations with a learned potential, and not DFT, 4 runs (129 atoms): 1 to 21 s each on one shared H100.", "search for a cluster's structures on the learned potential PET-MAD-S v1.6.0 (129 atoms): 778 s on 8 vCPUs (Intel Xeon).", "search for a cluster's structures on the learned potential PET-OMat-S v1.0.0 (129 atoms): 591 s on 8 vCPUs (AMD EPYC).", "r²SCAN+rVV10 points of a first look at a cluster, in the DFT code, 10 runs (129 atoms): 156 to 610 s each on 8 vCPUs (AMD EPYC, Intel Xeon).", "r²SCAN+rVV10 points of a first look at a cluster (first steps chosen on PET-MAD-S v1.6.0, corrected to them), in the DFT code, 5 runs (129 atoms): 260 to 861 s each on 8 vCPUs (AMD EPYC, AMD EPYC 9755, Intel Xeon).", "r²SCAN+rVV10 points of a first look at a cluster (first steps chosen on PET-OMat-S v1.0.0, corrected to them), in the DFT code, 5 runs (129 atoms): 202 to 676 s each on 8 vCPUs (AMD EPYC, Intel Xeon).", "r²SCAN+rVV10 points that relax a cluster, in the DFT code, 7 runs (129 atoms): 109 to 418 s each on 8 vCPUs (AMD EPYC, Intel Xeon).", "r²SCAN+rVV10 points that relax a cluster (first steps chosen on PET-OMat-S v1.0.0, corrected to them), in the DFT code (129 atoms): 708 s on 8 vCPUs (AMD EPYC).", "r²SCAN+rVV10 points that relax a cluster (first steps chosen on PET-MAD-S v1.6.0, corrected to them), in the DFT code, 2 runs (129 atoms): 505 to 521 s each on 8 vCPUs (AMD EPYC, Intel Xeon).", "r²SCAN+rVV10 points that relax a cluster, with the search for lower states (first steps chosen on PET-OMat-S v1.0.0, corrected to them), in the DFT code (129 atoms): 1,191 s on 16 vCPUs (AMD EPYC).", "r²SCAN+rVV10 points that relax a cluster, with the search for lower states, in the DFT code, 5 runs (129 atoms): 880 to 6,071 s each on 16 vCPUs (AMD EPYC, Intel Xeon).", "r²SCAN+rVV10 points that relax a cluster, with the search for lower states (first steps chosen on PET-MAD-S v1.6.0, corrected to them), in the DFT code (129 atoms): 744 s on 16 vCPUs (AMD EPYC).", "PBEsol points that relax a cluster, with the search for lower states (first steps chosen on PET-OMat-S v1.0.0, corrected to them), in the DFT code (129 atoms): 781 s on 16 vCPUs (Intel Xeon).", "rev-vdW-DF2 points that relax a cluster, with the search for lower states (first steps chosen on PET-OMat-S v1.0.0, corrected to them), in the DFT code (129 atoms): 711 s on 16 vCPUs (AMD EPYC).", "r²SCAN+rVV10 single points of a cluster lifted off its slab, with the search for lower states, in the DFT code, 2 runs (3 atoms): 38 to 144 s each on 8 vCPUs (AMD EPYC, Intel Xeon).", "PBEsol points that relax a cluster, with the search for lower states (first steps chosen on PET-MAD-S v1.6.0, corrected to them), in the DFT code (129 atoms): 346 s on 16 vCPUs (AMD EPYC).", "rev-vdW-DF2 points that relax a cluster, with the search for lower states (first steps chosen on PET-MAD-S v1.6.0, corrected to them), in the DFT code (129 atoms): 360 s on 16 vCPUs (AMD EPYC)."]}